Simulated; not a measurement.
{"material": "P6₃mc ZnO(10-10) on Pnma Ca₂Sn(100)", "family": "junctions of semiconductors and insulators", "design": {"substrate": "Ca2Sn", "film": "ZnO", "fit": 1}, "method": "One abrupt interface between two stoichiometric slabs in vacuum, at 0 K, with the film strained to the substrate. Indices are on the axes of each space group's standard setting. Each crystal was relaxed beforehand in r²SCAN+rVV10 in VASP. The learned potential PET-MAD ranked its faces and endings, and with D3 chose the arrangement, and but for magnetic metals and some other magnets set the film's thinning and inner displacements and each slab's far face, which DFT holds as they are. r²SCAN+rVV10 in our DFT code (PAW, 480 eV, dipole correction) relaxed up to 6 Å on each side of the interface, and the same atoms of each slab alone, for up to three pairs of endings. The values are those of the pair with the highest work of separation less the cost of its two cuts, which is the potential's less what the bare slabs gain in DFT. Band edges are those of the unstrained bulk crystals in HSE06, plus any spin–orbit shift from r²SCAN in VASP, lined up by the atoms' potentials in each slab's middle, and followed to the interface along any field there.", "check_against_measurements": {"summary": "The valence offsets were compared with published measurements on 103 pairs, whatever face was measured, and the conduction offsets on 40, many of them derived from measured gaps. They were 0.91 and 0.93 eV off (root mean square). Half of the valence offsets were within 0.38 eV, but 19 missed by over 1 eV, and the worst by 3.9 eV. Sorted afterwards, those with a face that is said to be made neutral by a partly filled plane, or with a warning of a field, did no better than predicting no change, and those with a gap of over 6 eV were about 1.2 eV off. The work and the dipole are unchecked. About a fifth of the library was added after this comparison: most of its magnets, ordered alloys and semimetals, every crystal of over 24 atoms, and those with Pr, Nd or a noble gas.", "properties": {"valence offset": {"bar": "missed, with a mean error in a change of 0.92 eV, against a bar of 0.35 and 1.76 for predicting no change", "least_change_taken_as_resolved": "0.95 eV"}, "conduction offset": {"bar": "missed, with a mean error in a change of 0.70 eV, against a bar of 0.35 and 1.42 for predicting no change", "least_change_taken_as_resolved": "0.95 eV"}}}, "warnings": ["Nothing tests how far the two crystals would react in time, or whether this interface could be grown. Other faces, endings or oxygen contents can give very different values."], "caution": "Some of these results are doubtful; see the notes after them.", "substrate": {"formula": "Ca2Sn", "space_group": "Pnma", "lattice_lengths_A": [7.907, 5.04, 9.531], "face": "(100)", "cells_in_the_ending": 1, "outer_planes_before_relaxing": "Ca, Ca at 1.1 Å, Sn₂ at 1.8 Å, Ca at 2.5 Å", "on_the_relaxed_bare_face": "each element's outermost atom lies at a depth of 0.0 Å for Ca and 1.1 Å for Sn", "hse06_gap_eV": 0.38, "r2scan_rvv10_gap_without_spin_orbit_coupling_eV": 0.31, "spin_orbit_coupling_included": true, "bare_ionisation_energy_eV": 2.44, "bare_electron_affinity_eV": 2.06}, "film": {"formula": "ZnO", "space_group": "P6_3mc", "lattice_lengths_A": [3.232, 3.232, 5.202], "face": "(10-10)", "cells_in_the_ending": 1, "outer_planes_before_relaxing": "ZnO, ZnO at 0.9 Å, ZnO at 2.8 Å", "on_the_relaxed_bare_face": "each element's outermost atom lies at a depth of 0.0 Å for O and 0.3 Å for Zn", "note": "The lattice lengths are the unstrained crystal's, and the bare levels the strained film's.", "hse06_gap_eV": 2.52, "r2scan_rvv10_gap_without_spin_orbit_coupling_eV": 1.19, "spin_orbit_coupling_included": true, "bare_ionisation_energy_eV": 7.13, "bare_electron_affinity_eV": 4.61}, "fit": "3 cells of ZnO(10-10) on 1 of Ca₂Sn(100), with [0001] along [010], in 48.0 Å² and 132 atoms; the film is strained by −1.7% and −3.1% in the plane and +2.8% along its normal", "values": {"valence_offset_eV": -3.08, "conduction_offset_eV": -0.93, "work_of_separation_J_per_m2": 1.86, "shortest_distance_across_A": 2.23, "interface_dipole_eV": 1.61, "alignment": "a broken gap (type III), with the lower conduction edge in ZnO and the higher valence edge in Ca₂Sn"}, "standard_errors": {"valence_offset_eV": 0.2, "conduction_offset_eV": 0.2, "interface_dipole_eV": 0.2}, "definitions": {"valence_offset_eV": "The film's valence edge less the substrate's.", "conduction_offset_eV": "The film's conduction edge less the substrate's.", "work_of_separation_J_per_m2": "The energy to part the interface into two relaxed slabs, with the film still strained.", "shortest_distance_across_A": "The shortest distance between an atom of the substrate and one of the film.", "interface_dipole_eV": "How far joining raises the film's levels against the substrate's, from where a common vacuum level puts them.", "standard_errors": "Rough allowances for tied endings, a field in a slab, charge in r²SCAN's bands or a semimetal's gap on the k-mesh. They aren't statistical, and leave out the method's own error."}, "search": ["the learned potential PET-MAD, with D3's dispersion, relaxed 32 placings, and has a work of separation of 1.95 J/m² for this one", "Ca₂Sn ends, before relaxing and in one cell of its face, in Ca, Ca at 1.1 Å, Sn₂ at 1.8 Å, Ca at 2.5 Å", "ZnO ends, before relaxing and in one cell of its face, in ZnO, ZnO at 0.9 Å, ZnO at 2.8 Å"], "other_endings": [], "bonding": "shortest distance across 2.23 Å (O–Ca, the film's atom first); contacts within 1.17 times their covalent radii and 0.7 Å of both atoms' shortest: O–Ca 8.3 per nm² at 2.23–2.47 Å, Zn–Sn 2.1 per nm² at 2.71 Å, Zn–Ca 4.2 per nm² at 2.77–2.89 Å", "structure": {"cell_A": [[5.04, 0.0, 0.0], [0.0, 9.531, 0.0], [0.0, 0.0, 60.48]], "symbols": "Ca Ca Sn Sn Ca Ca Ca Ca Sn Sn Ca Ca Ca Ca Sn Sn Ca Ca Ca Ca Sn Sn Ca Ca Ca Ca Sn Sn Ca Ca Ca Ca Sn Sn Ca Ca Zn O Zn O Zn O Zn O Zn O Zn O Zn O Zn O Zn O Zn O Zn O Zn O Zn O Zn O Zn O Zn O Zn O Zn O Zn O Zn O Zn O Zn O Zn O Zn O Zn O Zn O Zn O Zn O Zn O Zn O Zn O Zn O Zn O Zn O Zn O Zn O Zn O Zn O Zn O Zn O Zn O Zn O Zn O Zn O Zn O Zn O Zn O Zn O", "substrate_atoms": 36, "positions_from_the_learned_potential_A": [[1.26, 7.79, 7.56], [1.26, 4.0, 8.04], [3.78, 5.95, 8.69], [1.26, 1.11, 9.11], [3.78, 9.01, 9.8], [3.79, 3.03, 10.68], [1.26, 6.54, 11.15], [1.26, 0.69, 12.25], [3.78, 8.49, 12.95], [1.26, 3.72, 12.96], [3.78, 5.44, 13.69], [3.78, 1.75, 14.75], [1.26, 7.78, 15.11], [1.26, 4.09, 16.17], [3.78, 5.81, 16.9], [1.26, 1.04, 16.91], [3.78, 8.85, 17.64], [3.78, 3.01, 18.7], [1.26, 6.52, 19.06], [1.26, 0.68, 20.13], [3.78, 8.49, 20.86], [1.26, 3.72, 20.86], [3.78, 5.44, 21.6], [3.78, 1.75, 22.66], [1.26, 7.78, 23.02], [1.26, 4.09, 24.08], [3.78, 5.81, 24.81], [1.26, 1.04, 24.82], [3.76, 8.83, 25.58], [3.83, 3.01, 26.63], [1.33, 6.42, 27.2], [1.2, 0.51, 28.0], [3.6, 8.35, 28.73], [1.45, 3.6, 28.81], [4.02, 5.4, 30.07], [3.92, 1.9, 30.22], [3.92, 3.64, 52.59], [2.11, 3.64, 52.92], [1.59, 5.23, 52.01], [4.68, 5.23, 51.87], [4.1, 5.23, 49.97], [2.14, 5.23, 50.06], [1.61, 3.64, 49.06], [4.68, 3.64, 49.02], [4.11, 3.63, 47.16], [2.14, 3.64, 47.17], [1.59, 5.22, 46.17], [4.66, 5.23, 46.16], [4.11, 5.22, 44.28], [2.14, 5.22, 44.29], [1.59, 3.63, 43.29], [4.66, 3.64, 43.28], [4.11, 3.63, 41.4], [2.14, 3.64, 41.41], [1.59, 5.22, 40.41], [4.66, 5.23, 40.4], [4.11, 5.22, 38.53], [2.14, 5.22, 38.53], [1.59, 3.63, 37.53], [4.66, 3.64, 37.52], [4.07, 3.65, 35.72], [2.11, 3.64, 35.62], [1.57, 2.05, 34.63], [4.65, 2.05, 34.76], [4.0, 5.17, 32.93], [2.04, 5.19, 32.7], [1.42, 3.65, 31.55], [4.44, 3.65, 31.74], [3.92, 6.82, 52.59], [2.11, 6.82, 52.92], [1.59, 8.41, 52.01], [4.68, 8.41, 51.87], [4.1, 8.4, 49.97], [2.14, 8.4, 50.06], [1.61, 6.81, 49.06], [4.68, 6.82, 49.02], [4.11, 6.81, 47.16], [2.14, 6.81, 47.17], [1.59, 8.4, 46.17], [4.66, 8.4, 46.16], [4.11, 8.4, 44.28], [2.14, 8.4, 44.29], [1.59, 6.81, 43.29], [4.66, 6.81, 43.28], [4.11, 6.81, 41.4], [2.14, 6.81, 41.41], [1.59, 8.4, 40.41], [4.66, 8.4, 40.4], [4.11, 8.4, 38.53], [2.14, 8.4, 38.53], [1.59, 6.81, 37.53], [4.66, 6.81, 37.52], [4.08, 6.86, 35.67], [2.11, 6.81, 35.63], [1.55, 5.22, 34.65], [4.63, 5.23, 34.72], [4.05, 8.41, 32.66], [2.08, 8.41, 32.75], [1.44, 6.84, 31.86], [4.56, 6.71, 31.81], [3.92, 0.47, 52.59], [2.11, 0.46, 52.92], [1.59, 2.05, 52.01], [4.68, 2.05, 51.87], [4.1, 2.05, 49.97], [2.14, 2.05, 50.06], [1.61, 0.46, 49.06], [4.68, 0.46, 49.02], [4.11, 0.46, 47.16], [2.14, 0.46, 47.17], [1.59, 2.04, 46.17], [4.66, 2.05, 46.16], [4.11, 2.05, 44.28], [2.14, 2.05, 44.29], [1.59, 0.46, 43.29], [4.66, 0.46, 43.28], [4.11, 0.46, 41.4], [2.14, 0.46, 41.41], [1.59, 2.04, 40.41], [4.66, 2.05, 40.4], [4.11, 2.05, 38.53], [2.14, 2.05, 38.53], [1.59, 0.46, 37.53], [4.66, 0.46, 37.52], [4.09, 0.41, 35.67], [2.12, 0.46, 35.63], [1.54, 8.41, 34.66], [4.61, 8.4, 34.58], [4.03, 2.13, 32.99], [2.06, 2.09, 32.68], [1.48, 0.44, 31.78], [4.6, 0.59, 31.88]], "relaxed_positions_A": [[1.26, 7.79, 7.56], [1.26, 4.0, 8.04], [3.78, 5.95, 8.69], [1.26, 1.11, 9.11], [3.78, 9.01, 9.8], [3.79, 3.03, 10.68], [1.26, 6.54, 11.15], [1.26, 0.69, 12.25], [3.78, 8.49, 12.95], [1.26, 3.72, 12.96], [3.78, 5.44, 13.69], [3.78, 1.75, 14.75], [1.26, 7.78, 15.11], [1.26, 4.09, 16.17], [3.78, 5.81, 16.9], [1.26, 1.04, 16.91], [3.78, 8.85, 17.64], [3.78, 3.01, 18.7], [1.26, 6.52, 19.06], [1.26, 0.68, 20.13], [3.78, 8.49, 20.86], [1.26, 3.72, 20.86], [3.78, 5.44, 21.6], [3.78, 1.75, 22.66], [1.26, 7.78, 23.02], [1.26, 4.09, 24.08], [3.78, 5.81, 24.81], [1.26, 1.04, 24.82], [3.76, 8.83, 25.56], [3.85, 3.02, 26.6], [1.33, 6.43, 27.16], [1.23, 0.49, 28.02], [3.63, 8.33, 28.72], [1.47, 3.6, 28.81], [4.04, 5.4, 30.03], [3.93, 1.89, 30.2], [3.89, 3.64, 52.57], [2.08, 3.64, 52.91], [1.56, 5.23, 52.0], [4.65, 5.23, 51.86], [4.07, 5.22, 49.96], [2.12, 5.22, 50.04], [1.58, 3.63, 49.05], [4.65, 3.64, 49.01], [4.08, 3.63, 47.15], [2.11, 3.63, 47.15], [1.56, 5.22, 46.15], [4.63, 5.22, 46.14], [4.08, 5.22, 44.27], [2.11, 5.22, 44.28], [1.56, 3.63, 43.27], [4.63, 3.64, 43.27], [4.08, 3.63, 41.39], [2.11, 3.63, 41.4], [1.56, 5.22, 40.4], [4.63, 5.22, 40.39], [4.08, 5.22, 38.51], [2.11, 5.22, 38.52], [1.56, 3.63, 37.52], [4.63, 3.64, 37.51], [4.05, 3.64, 35.69], [2.09, 3.63, 35.63], [1.57, 2.04, 34.6], [4.65, 2.05, 34.75], [4.0, 5.15, 32.91], [2.04, 5.17, 32.71], [1.44, 3.63, 31.52], [4.46, 3.64, 31.72], [3.89, 6.82, 52.57], [2.08, 6.82, 52.91], [1.56, 8.4, 52.0], [4.65, 8.41, 51.86], [4.07, 8.4, 49.96], [2.12, 8.4, 50.04], [1.58, 6.81, 49.05], [4.65, 6.81, 49.01], [4.08, 6.81, 47.15], [2.11, 6.81, 47.15], [1.56, 8.4, 46.15], [4.63, 8.4, 46.14], [4.08, 8.4, 44.27], [2.11, 8.4, 44.28], [1.56, 6.81, 43.27], [4.63, 6.81, 43.27], [4.08, 6.81, 41.39], [2.11, 6.81, 41.4], [1.56, 8.4, 40.4], [4.63, 8.4, 40.39], [4.08, 8.4, 38.51], [2.11, 8.4, 38.52], [1.56, 6.81, 37.52], [4.63, 6.81, 37.51], [4.06, 6.86, 35.64], [2.09, 6.81, 35.63], [1.54, 5.22, 34.63], [4.62, 5.22, 34.71], [4.05, 8.41, 32.61], [2.08, 8.4, 32.74], [1.43, 6.82, 31.87], [4.56, 6.69, 31.8], [3.89, 0.46, 52.57], [2.08, 0.46, 52.91], [1.56, 2.05, 52.0], [4.65, 2.05, 51.86], [4.07, 2.05, 49.96], [2.12, 2.05, 50.04], [1.58, 0.46, 49.05], [4.65, 0.46, 49.01], [4.08, 0.46, 47.15], [2.11, 0.46, 47.15], [1.56, 2.04, 46.15], [4.63, 2.05, 46.14], [4.08, 2.04, 44.27], [2.11, 2.04, 44.28], [1.56, 0.45, 43.27], [4.63, 0.46, 43.27], [4.08, 0.46, 41.39], [2.11, 0.46, 41.4], [1.56, 2.04, 40.4], [4.63, 2.05, 40.39], [4.08, 2.04, 38.51], [2.11, 2.04, 38.52], [1.56, 0.45, 37.52], [4.63, 0.46, 37.51], [4.07, 0.41, 35.64], [2.1, 0.46, 35.63], [1.53, 8.41, 34.64], [4.6, 8.4, 34.56], [4.04, 2.12, 32.96], [2.08, 2.08, 32.68], [1.5, 0.43, 31.72], [4.62, 0.58, 31.87]], "largest_force_eV_per_A": 0.022}, "notes_on_the_results": {"warnings": ["In r²SCAN's narrower gaps the two crystals' bands overlap, so charge that passes between them may make the offsets too small."]}, "run_times": ["structure search with the learned potential PET-MAD and D3 (132 atoms): 285 s on 16 vCPUs (AMD EPYC).", "r²SCAN+rVV10 potentials and edges of a bulk crystal in our DFT code, 2 runs (4 to 12 atoms): 4 to 7 s each on 16 vCPUs (AMD EPYC).", "HSE06 band edges of a bulk crystal in our DFT code, 2 runs (4 to 12 atoms): 13 s each on 16 vCPUs (AMD EPYC, Intel Xeon).", "r²SCAN+rVV10 relaxation of a slab in our DFT code, 3 runs (36 to 132 atoms): 38 to 592 s each on 16 vCPUs (Intel Xeon).", "r²SCAN+rVV10 single point of a slab in our DFT code, 3 runs (36 to 132 atoms): 17 to 252 s each on 16 vCPUs (AMD EPYC, Intel Xeon)."]}